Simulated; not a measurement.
{"material": "F-43m CdTe(110) on I4/mmm Ba₂ZrS₄(001)", "family": "junctions of semiconductors and insulators", "design": {"substrate": "Ba2ZrS4", "film": "CdTe", "fit": 1}, "method": "One abrupt interface between two stoichiometric slabs in vacuum, at 0 K, with the film strained to the substrate. Indices are on the axes of each space group's standard setting. Each crystal was relaxed beforehand in r²SCAN+rVV10 in VASP. The learned potential PET-MAD ranked its faces and endings, and with D3 chose the arrangement, and but for magnetic metals and some other magnets set the film's thinning and inner displacements and each slab's far face, which DFT holds as they are. r²SCAN+rVV10 in our DFT code (PAW, 480 eV, dipole correction) relaxed up to 6 Å on each side of the interface, and the same atoms of each slab alone, for up to three pairs of endings. The values are those of the pair with the highest work of separation less the cost of its two cuts, which is the potential's less what the bare slabs gain in DFT. Band edges are those of the unstrained bulk crystals in HSE06, plus any spin–orbit shift from r²SCAN in VASP, lined up by the atoms' potentials in each slab's middle, and followed to the interface along any field there.", "check_against_measurements": {"summary": "The valence offsets were compared with published measurements on 103 pairs, whatever face was measured, and the conduction offsets on 40, many of them derived from measured gaps. They were 0.91 and 0.93 eV off (root mean square). Half of the valence offsets were within 0.38 eV, but 19 missed by over 1 eV, and the worst by 3.9 eV. Sorted afterwards, those with a face that is said to be made neutral by a partly filled plane, or with a warning of a field, did no better than predicting no change, and those with a gap of over 6 eV were about 1.2 eV off. The work and the dipole are unchecked. About a fifth of the library was added after this comparison: most of its magnets, ordered alloys and semimetals, every crystal of over 24 atoms, and those with Pr, Nd or a noble gas.", "properties": {"valence offset": {"bar": "missed, with a mean error in a change of 0.92 eV, against a bar of 0.35 and 1.76 for predicting no change", "least_change_taken_as_resolved": "0.95 eV"}, "conduction offset": {"bar": "missed, with a mean error in a change of 0.70 eV, against a bar of 0.35 and 1.42 for predicting no change", "least_change_taken_as_resolved": "0.95 eV"}}}, "known_limit": "Our DFT code often warns that a k-mesh, which is shifted off Γ, lacks the crystal's symmetry. For 107 bulk crystals with that warning, the HSE06 gaps were within 0.1 eV of VASP's. Its effect on the slabs is untested.", "warnings": ["Nothing tests how far the two crystals would react in time, or whether this interface could be grown. Other faces, endings or oxygen contents can give very different values."], "substrate": {"formula": "Ba2ZrS4", "space_group": "I4/mmm", "lattice_lengths_A": [4.958, 4.958, 15.764], "face": "(001)", "cells_in_the_ending": 1, "outer_planes_before_relaxing": "S, Ba at 0.3 Å, ZrS₂ at 2.6 Å", "on_the_relaxed_bare_face": "each element's outermost atom lies at a depth of 0.0 Å for S, 0.4 Å for Ba and 2.5 Å for Zr", "hse06_gap_eV": 1.36, "r2scan_rvv10_gap_without_spin_orbit_coupling_eV": 0.9, "spin_orbit_coupling_included": true, "bare_ionisation_energy_eV": 4.92, "bare_electron_affinity_eV": 3.56}, "film": {"formula": "CdTe", "space_group": "F-43m", "lattice_lengths_A": [6.527, 6.527, 6.527], "face": "(110)", "cells_in_the_ending": 1, "outer_planes_before_relaxing": "CdTe, CdTe at 2.3 Å", "on_the_relaxed_bare_face": "each element's outermost atom lies at a depth of 0.0 Å for Te and 0.8 Å for Cd", "note": "The lattice lengths are the unstrained crystal's, and the bare levels the strained film's.", "hse06_gap_eV": 1.29, "r2scan_rvv10_gap_without_spin_orbit_coupling_eV": 1.17, "spin_orbit_coupling_included": true, "bare_ionisation_energy_eV": 5.43, "bare_electron_affinity_eV": 4.13}, "fit": "5 cells of CdTe(110) on 6 of Ba₂ZrS₄(001), with [1-11] along [2-10], in 147.5 Å² and 226 atoms; the film is strained by +1.9% and −3.9% in the plane and +0.5% along its normal", "values": {"valence_offset_eV": 0.72, "conduction_offset_eV": 0.65, "work_of_separation_J_per_m2": 0.33, "shortest_distance_across_A": 2.6, "interface_dipole_eV": 1.23, "alignment": "staggered (type II), with the lower conduction edge in Ba₂ZrS₄ and the higher valence edge in CdTe"}, "standard_errors": {}, "definitions": {"valence_offset_eV": "The film's valence edge less the substrate's.", "conduction_offset_eV": "The film's conduction edge less the substrate's.", "work_of_separation_J_per_m2": "The energy to part the interface into two relaxed slabs, with the film still strained.", "shortest_distance_across_A": "The shortest distance between an atom of the substrate and one of the film.", "interface_dipole_eV": "How far joining raises the film's levels against the substrate's, from where a common vacuum level puts them."}, "search": ["the learned potential PET-MAD, with D3's dispersion, relaxed 32 placings, and has a work of separation of 0.35 J/m² for this one", "Ba₂ZrS₄ ends, before relaxing and in one cell of its face, in S, Ba at 0.3 Å, ZrS₂ at 2.6 Å", "CdTe ends, before relaxing and in one cell of its face, in CdTe, CdTe at 2.3 Å"], "other_endings": [], "bonding": "shortest distance across 2.60 Å (Cd–S, the film's atom first); contacts within 1.17 times their covalent radii and 0.7 Å of both atoms' shortest: Cd–S 2.7 per nm² at 2.60–2.83 Å, Te–Ba 4.7 per nm² at 3.29–4.04 Å, Cd–Ba 0.7 per nm² at 3.92 Å", "structure": {"cell_A": [[4.958, 9.917, 0.0], [-9.917, 9.917, 0.0], [0.0, 0.0, 57.6]], "symbols": "S Ba Zr S S Ba S S Ba Zr S S Ba S S Ba Zr S S Ba S S Ba Zr S S Ba S S Ba Zr S S Ba S S Ba Zr S S Ba S S Ba Zr S S Ba S S Ba Zr S S Ba S S Ba Zr S S Ba S S Ba Zr S S Ba S S Ba Zr S S Ba S S Ba Zr S S Ba S S Ba Zr S S Ba S S Ba Zr S S Ba S S Ba Zr S S Ba S S Ba Zr S S Ba S S Ba Zr S S Ba S S Ba Zr S S Ba S Cd Te Cd Te Cd Te Cd Te Cd Te Cd Te Cd Te Cd Te Cd Te Cd Te Cd Te Cd Te Cd Te Cd Te Cd Te Cd Te Cd Te Cd Te Cd Te Cd Te Cd Te Cd Te Cd Te Cd Te Cd Te Cd Te Cd Te Cd Te Cd Te Cd Te Cd Te Cd Te Cd Te Cd Te Cd Te Cd Te Cd Te Cd Te Cd Te Cd Te Cd Te Cd Te Cd Te Cd Te Cd Te Cd Te Cd Te Cd Te Cd Te Cd Te", "substrate_atoms": 126, "positions_from_the_learned_potential_A": [[-0.01, 9.91, 6.54], [-2.47, 7.44, 6.97], [0.0, 9.91, 9.07], [-2.48, 9.91, 9.11], [0.01, 7.44, 9.11], [-2.48, 7.44, 11.34], [-4.96, 4.96, 11.69], [-2.48, 7.44, 14.41], [-4.96, 4.96, 14.75], [-2.48, 7.44, 16.99], [-0.0, 7.44, 16.99], [-2.48, 9.92, 16.99], [-0.0, 9.92, 19.23], [-2.48, 7.44, 19.57], [-0.0, 9.92, 22.29], [-2.48, 7.44, 22.64], [-0.01, 14.85, 24.86], [-2.51, 5.08, 24.91], [-5.05, 7.45, 25.18], [-2.41, 7.77, 27.15], [-0.08, 14.38, 27.36], [-0.01, 14.87, 6.54], [-2.47, 12.39, 6.97], [-4.96, 4.96, 9.07], [-2.48, 14.87, 9.11], [0.01, 12.39, 9.11], [-2.48, 12.4, 11.34], [-4.96, 9.92, 11.69], [-2.48, 12.4, 14.41], [-4.96, 9.92, 14.75], [-2.48, 12.4, 16.99], [-0.0, 12.4, 16.99], [-2.48, 14.88, 16.99], [-0.0, 14.88, 19.23], [-2.48, 12.4, 19.57], [-0.0, 14.88, 22.29], [-2.48, 12.4, 22.64], [-4.94, 9.92, 24.84], [-2.47, 9.86, 24.74], [-4.92, 12.4, 24.83], [-2.42, 12.34, 26.88], [-4.71, 10.14, 27.58], [-4.96, 9.91, 6.54], [-7.43, 7.44, 6.97], [-4.96, 9.91, 9.07], [-7.44, 9.91, 9.11], [-4.95, 7.44, 9.11], [-2.48, 17.35, 11.34], [-4.96, 14.88, 11.69], [-2.48, 17.35, 14.41], [-4.96, 14.88, 14.75], [-2.48, 17.35, 16.99], [-4.96, 7.44, 16.99], [-7.44, 9.92, 16.99], [-4.96, 9.92, 19.23], [-7.44, 7.44, 19.57], [-4.96, 9.92, 22.29], [-7.44, 7.44, 22.64], [-5.0, 14.89, 24.87], [-2.51, 14.89, 24.88], [-4.97, 17.35, 24.71], [-2.51, 16.85, 27.37], [-5.29, 15.06, 27.33], [-4.96, 14.87, 6.54], [-7.43, 12.39, 6.97], [-4.96, 14.87, 9.07], [-7.44, 14.87, 9.11], [-4.95, 12.39, 9.11], [-7.44, 12.4, 11.34], [-9.92, 9.92, 11.69], [-7.44, 12.4, 14.41], [-9.92, 9.92, 14.75], [-7.44, 12.4, 16.99], [-4.96, 12.4, 16.99], [2.48, 4.96, 16.99], [-4.96, 14.88, 19.23], [-7.44, 12.4, 19.57], [-4.96, 14.88, 22.29], [-7.44, 12.4, 22.64], [-9.84, 9.86, 24.87], [-7.38, 10.02, 24.76], [-0.09, 2.45, 24.98], [-7.42, 12.45, 26.92], [-9.38, 9.44, 27.41], [4.95, 9.91, 6.54], [2.49, 7.44, 6.97], [-9.91, 9.91, 9.07], [2.48, 9.91, 9.11], [-4.95, 17.35, 9.11], [2.48, 7.44, 11.34], [0.0, 4.96, 11.69], [2.48, 7.44, 14.41], [0.0, 4.96, 14.75], [2.48, 7.44, 16.99], [-4.96, 17.35, 16.99], [2.48, 9.92, 16.99], [4.96, 9.92, 19.23], [2.48, 7.44, 19.57], [4.96, 9.92, 22.29], [2.48, 7.44, 22.64], [-0.05, 4.95, 24.86], [2.4, 4.94, 24.81], [0.05, 7.43, 25.02], [2.52, 7.42, 27.09], [-0.13, 4.81, 27.59], [-0.01, 4.95, 6.54], [-2.47, 2.48, 6.97], [0.0, 4.96, 9.07], [-2.48, 4.96, 9.11], [0.01, 2.48, 9.11], [2.48, 12.4, 11.34], [0.0, 9.92, 11.69], [2.48, 12.4, 14.41], [0.0, 9.92, 14.75], [2.48, 12.4, 16.99], [-0.0, 2.48, 16.99], [-2.48, 4.96, 16.99], [-0.0, 4.96, 19.23], [-2.48, 2.48, 19.57], [-0.0, 4.96, 22.29], [-2.48, 2.48, 22.64], [0.04, 9.94, 24.87], [2.54, 9.89, 25.04], [0.05, 12.4, 24.6], [2.34, 12.42, 27.06], [-0.13, 10.28, 27.31], [-1.17, 10.03, 50.22], [0.18, 12.28, 51.06], [2.55, 7.55, 48.63], [-0.22, 8.12, 48.48], [-0.96, 9.61, 46.22], [0.26, 12.14, 46.22], [-0.46, 13.58, 43.9], [-0.24, 8.18, 43.9], [-0.96, 9.61, 41.58], [0.26, 12.14, 41.58], [2.51, 7.63, 39.26], [-0.24, 8.18, 39.26], [-0.96, 9.61, 36.94], [0.26, 12.14, 36.94], [2.51, 7.63, 34.62], [-0.24, 8.18, 34.62], [-1.0, 9.6, 32.26], [0.14, 12.2, 32.24], [2.32, 8.07, 30.96], [-0.23, 8.09, 30.02], [-4.15, 15.98, 50.22], [-7.75, 8.31, 51.06], [-0.43, 13.5, 48.63], [-3.19, 14.07, 48.48], [-3.93, 15.56, 46.22], [-7.68, 8.18, 46.22], [-8.4, 9.61, 43.9], [-3.22, 14.13, 43.9], [-3.93, 15.56, 41.58], [-7.68, 8.18, 41.58], [-0.46, 13.58, 39.26], [-3.22, 14.13, 39.26], [-3.93, 15.56, 36.94], [-7.68, 8.18, 36.94], [-0.46, 13.58, 34.62], [-3.22, 14.13, 34.62], [-3.67, 15.52, 32.22], [-7.73, 8.26, 32.1], [-0.44, 14.03, 30.1], [-3.2, 14.01, 29.91], [2.79, 12.02, 50.22], [-0.81, 4.34, 51.06], [-8.36, 9.54, 48.63], [3.75, 10.1, 48.48], [3.01, 11.6, 46.22], [-0.74, 4.21, 46.22], [-1.45, 5.64, 43.9], [3.73, 10.16, 43.9], [3.01, 11.6, 41.58], [-0.74, 4.21, 41.58], [-8.4, 9.61, 39.26], [3.73, 10.16, 39.26], [3.01, 11.6, 36.94], [-0.74, 4.21, 36.94], [-8.4, 9.61, 34.62], [3.73, 10.16, 34.62], [2.86, 11.67, 32.45], [-0.78, 4.21, 32.32], [-8.84, 9.97, 29.96], [3.3, 10.44, 29.99], [-5.14, 8.05, 50.22], [-3.78, 10.29, 51.06], [-1.42, 5.57, 48.63], [-4.18, 6.14, 48.48], [-4.92, 7.63, 46.22], [-3.71, 10.16, 46.22], [-4.43, 11.6, 43.9], [-4.21, 6.19, 43.9], [-4.92, 7.63, 41.58], [-3.71, 10.16, 41.58], [-1.45, 5.64, 39.26], [-4.21, 6.19, 39.26], [-4.92, 7.63, 36.94], [-3.71, 10.16, 36.94], [-1.45, 5.64, 34.62], [-4.21, 6.19, 34.62], [-4.91, 7.71, 32.33], [-3.72, 10.23, 32.26], [-1.16, 5.46, 29.85], [-3.93, 6.44, 30.05], [1.8, 4.08, 50.22], [3.16, 6.33, 51.06], [-4.4, 11.52, 48.63], [-7.16, 12.09, 48.48], [-7.9, 13.58, 46.22], [-6.69, 16.11, 46.22], [2.51, 7.63, 43.9], [-7.18, 12.14, 43.9], [-7.9, 13.58, 41.58], [-6.69, 16.11, 41.58], [-4.43, 11.6, 39.26], [-7.18, 12.14, 39.26], [-7.9, 13.58, 36.94], [-6.69, 16.11, 36.94], [-4.43, 11.6, 34.62], [-7.18, 12.14, 34.62], [-7.99, 13.66, 32.44], [-6.49, 16.02, 32.45], [-4.61, 11.39, 29.84], [-7.24, 12.22, 30.21]], "relaxed_positions_A": [[-0.01, 9.91, 6.54], [-2.47, 7.44, 6.97], [0.0, 9.91, 9.07], [-2.48, 9.91, 9.11], [0.01, 7.44, 9.11], [-2.48, 7.44, 11.34], [-4.96, 4.96, 11.69], [-2.48, 7.44, 14.41], [-4.96, 4.96, 14.75], [-2.48, 7.44, 16.99], [0.0, 7.44, 16.99], [-2.48, 9.92, 16.99], [0.0, 9.92, 19.23], [-2.48, 7.44, 19.57], [0.0, 9.92, 22.29], [-2.48, 7.44, 22.64], [-0.01, 14.86, 24.87], [-2.51, 5.09, 24.9], [-5.06, 7.45, 25.18], [-2.4, 7.73, 27.15], [-0.08, 14.38, 27.37], [-0.01, 14.87, 6.54], [-2.47, 12.39, 6.97], [-4.96, 4.96, 9.07], [-2.48, 14.87, 9.11], [0.01, 12.39, 9.11], [-2.48, 12.4, 11.34], [-4.96, 9.92, 11.69], [-2.48, 12.4, 14.41], [-4.96, 9.92, 14.75], [-2.48, 12.4, 16.99], [0.0, 12.4, 16.99], [-2.48, 14.88, 16.99], [0.0, 14.88, 19.23], [-2.48, 12.4, 19.57], [0.0, 14.88, 22.29], [-2.48, 12.4, 22.64], [-4.94, 9.92, 24.85], [-2.47, 9.86, 24.75], [-4.92, 12.4, 24.85], [-2.43, 12.34, 26.92], [-4.72, 10.14, 27.59], [-4.96, 9.91, 6.54], [-7.43, 7.44, 6.97], [-4.96, 9.91, 9.07], [-7.44, 9.91, 9.11], [-4.95, 7.44, 9.11], [-2.48, 17.35, 11.34], [-4.96, 14.88, 11.69], [-2.48, 17.35, 14.41], [-4.96, 14.88, 14.75], [-2.48, 17.35, 16.99], [-4.96, 7.44, 16.99], [-7.44, 9.92, 16.99], [-4.96, 9.92, 19.23], [-7.44, 7.44, 19.57], [-4.96, 9.92, 22.29], [-7.44, 7.44, 22.64], [-5.0, 14.89, 24.89], [-2.51, 14.89, 24.89], [-4.97, 17.35, 24.72], [-2.49, 16.83, 27.42], [-5.28, 15.07, 27.33], [-4.96, 14.87, 6.54], [-7.43, 12.39, 6.97], [-4.96, 14.87, 9.07], [-7.44, 14.87, 9.11], [-4.95, 12.39, 9.11], [-7.44, 12.4, 11.34], [-9.92, 9.92, 11.69], [-7.44, 12.4, 14.41], [-9.92, 9.92, 14.75], [-7.44, 12.4, 16.99], [-4.96, 12.4, 16.99], [2.48, 4.96, 16.99], [-4.96, 14.88, 19.23], [-7.44, 12.4, 19.57], [-4.96, 14.88, 22.29], [-7.44, 12.4, 22.64], [-9.83, 9.86, 24.9], [-7.38, 10.03, 24.74], [-0.09, 2.46, 24.97], [-7.42, 12.44, 26.94], [-9.35, 9.47, 27.42], [4.95, 9.91, 6.54], [2.49, 7.44, 6.97], [-9.91, 9.91, 9.07], [2.48, 9.91, 9.11], [-4.95, 17.35, 9.11], [2.48, 7.44, 11.34], [0.0, 4.96, 11.69], [2.48, 7.44, 14.41], [0.0, 4.96, 14.75], [2.48, 7.44, 16.99], [-4.96, 17.35, 16.99], [2.48, 9.92, 16.99], [4.96, 9.92, 19.23], [2.48, 7.44, 19.57], [4.96, 9.92, 22.29], [2.48, 7.44, 22.64], [-0.05, 4.95, 24.87], [2.41, 4.94, 24.82], [0.06, 7.44, 25.0], [2.51, 7.44, 27.14], [-0.18, 4.82, 27.59], [-0.01, 4.95, 6.54], [-2.47, 2.48, 6.97], [0.0, 4.96, 9.07], [-2.48, 4.96, 9.11], [0.01, 2.48, 9.11], [2.48, 12.4, 11.34], [0.0, 9.92, 11.69], [2.48, 12.4, 14.41], [0.0, 9.92, 14.75], [2.48, 12.4, 16.99], [0.0, 2.48, 16.99], [-2.48, 4.96, 16.99], [0.0, 4.96, 19.23], [-2.48, 2.48, 19.57], [0.0, 4.96, 22.29], [-2.48, 2.48, 22.64], [0.05, 9.94, 24.89], [2.55, 9.9, 25.04], [0.06, 12.4, 24.59], [2.36, 12.43, 27.08], [-0.13, 10.28, 27.32], [-1.18, 10.03, 50.25], [0.18, 12.27, 51.09], [2.54, 7.55, 48.66], [-0.22, 8.11, 48.51], [-0.96, 9.6, 46.25], [0.25, 12.14, 46.25], [-0.46, 13.57, 43.93], [-0.24, 8.17, 43.93], [-0.96, 9.6, 41.61], [0.25, 12.14, 41.61], [2.51, 7.62, 39.29], [-0.24, 8.17, 39.29], [-0.96, 9.6, 36.97], [0.25, 12.14, 36.97], [2.51, 7.62, 34.65], [-0.24, 8.17, 34.65], [-1.0, 9.58, 32.29], [0.14, 12.19, 32.27], [2.32, 8.08, 31.0], [-0.23, 8.08, 30.04], [-4.15, 15.98, 50.25], [-7.75, 8.3, 51.09], [-0.43, 13.5, 48.66], [-3.19, 14.06, 48.51], [-3.93, 15.55, 46.25], [-7.68, 8.17, 46.25], [-8.4, 9.6, 43.93], [-3.22, 14.12, 43.93], [-3.93, 15.55, 41.61], [-7.68, 8.17, 41.61], [-0.46, 13.57, 39.29], [-3.22, 14.12, 39.29], [-3.93, 15.55, 36.97], [-7.68, 8.17, 36.97], [-0.46, 13.57, 34.65], [-3.22, 14.12, 34.65], [-3.67, 15.51, 32.26], [-7.72, 8.25, 32.11], [-0.45, 14.03, 30.15], [-3.21, 14.0, 29.94], [2.79, 12.01, 50.25], [-0.81, 4.34, 51.09], [-8.36, 9.53, 48.66], [3.75, 10.1, 48.51], [3.01, 11.59, 46.25], [-0.74, 4.2, 46.25], [-1.46, 5.64, 43.93], [3.73, 10.15, 43.93], [3.01, 11.59, 41.61], [-0.74, 4.2, 41.61], [-8.4, 9.6, 39.29], [3.73, 10.15, 39.29], [3.01, 11.59, 36.97], [-0.74, 4.2, 36.97], [-8.4, 9.6, 34.65], [3.73, 10.15, 34.65], [2.85, 11.65, 32.47], [-0.79, 4.19, 32.35], [-8.83, 9.98, 30.01], [3.31, 10.43, 30.0], [-5.14, 8.04, 50.25], [-3.79, 10.29, 51.09], [-1.42, 5.56, 48.66], [-4.19, 6.13, 48.51], [-4.93, 7.62, 46.25], [-3.71, 10.15, 46.25], [-4.43, 11.59, 43.93], [-4.21, 6.19, 43.93], [-4.93, 7.62, 41.61], [-3.71, 10.15, 41.61], [-1.46, 5.64, 39.29], [-4.21, 6.19, 39.29], [-4.93, 7.62, 36.97], [-3.71, 10.15, 36.97], [-1.46, 5.64, 34.65], [-4.21, 6.19, 34.65], [-4.91, 7.7, 32.37], [-3.72, 10.22, 32.29], [-1.19, 5.46, 29.9], [-3.97, 6.45, 30.06], [1.8, 4.08, 50.25], [3.16, 6.32, 51.09], [-4.4, 11.51, 48.66], [-7.16, 12.08, 48.51], [-7.9, 13.57, 46.25], [-6.69, 16.1, 46.25], [2.51, 7.62, 43.93], [-7.18, 12.14, 43.93], [-7.9, 13.57, 41.61], [-6.69, 16.1, 41.61], [-4.43, 11.59, 39.29], [-7.18, 12.14, 39.29], [-7.9, 13.57, 36.97], [-6.69, 16.1, 36.97], [-4.43, 11.59, 34.65], [-7.18, 12.14, 34.65], [-7.99, 13.65, 32.47], [-6.49, 16.02, 32.47], [-4.62, 11.38, 29.87], [-7.25, 12.25, 30.22]], "largest_force_eV_per_A": 0.056}, "run_times": ["structure search with the learned potential PET-MAD and D3 (226 atoms): 275 s on 16 vCPUs (AMD EPYC).", "r²SCAN+rVV10 potentials and edges of a bulk crystal in our DFT code, 2 runs (2 to 7 atoms): 4 to 7 s each on 16 vCPUs (AMD EPYC).", "HSE06 band edges of a bulk crystal in our DFT code, 2 runs (2 to 7 atoms): 9 to 10 s each on 16 vCPUs (AMD EPYC).", "r²SCAN+rVV10 relaxation of a slab in our DFT code, 3 runs (100 to 226 atoms): 134 to 1,676 s each on 16 vCPUs (Intel Xeon).", "r²SCAN+rVV10 single point of a slab in our DFT code, 3 runs (100 to 226 atoms): 121 to 616 s each on 16 vCPUs (Intel Xeon)."]}